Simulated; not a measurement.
{"subject": "Segregation of Ti to the Σ7 (321)[-111] symmetric tilt boundary of Mo (bcc)", "series": ["Guests at the Σ7 (321)[-111] symmetric tilt boundary of Mo (bcc), in which the guest changes", "Ti at the grain boundaries of Mo (bcc), in which the boundary changes", "Ti at the Σ7 (321)[-111] symmetric tilt boundary of bcc metals, in which the host changes"], "method": "Plane-wave PAW r²SCAN, at a cutoff of 450 eV, with no spin–orbit coupling, zero-point energy or entropy. The periodic cell has 150 sites and one guest for every 0.93 nm² of the boundary, 9.3 Å from its images. Its size is fixed, and its second boundary, whose atoms are held, is 12.9 Å away. The learned potential PET-MAD proposed forms at the boundary from 24 starts. r²SCAN relaxed 7 of those forms, mostly the likeliest to be lowest. The perfect crystal, in a cell of 128 sites, was searched likewise. The starts had the guest both on sites and in holes, and an atom that it replaces goes to the perfect crystal. A guest beside a vacancy wasn't tried, and a large one may lie lower there. Relaxations ran to 0.015 eV/Å, looser than the program's default, on 4 k-points with a Gaussian smearing of 0.25 eV. Each energy is a single point on 26 k-points, at a smearing of 0.15 eV, with a search for lower electronic states, extrapolated to no smearing. In those the program solves a few k-points and interpolates to the rest, which isn't its default, and the search's trials take a coarser mesh. The other cells' meshes are about as dense. The other methods are such single points on r²SCAN's lowest structures, scaled to their own volume of Mo: PBEsol (330 eV, lengths × 0.9932) and RPBE (330 eV, lengths × 1.008). Neighbours are an element's atoms up to 1.25 times as far as its nearest. A segregation energy is a form's energy less that of the guest's lowest form in the perfect crystal, so a negative one means that the boundary binds it. Whether the guest would dissolve or precipitate isn't tested.", "known_errors": "In our tests on 14 cases in metals, twice the area moved the lowest segregation energy by 0.04 eV on average (6% of the mean size, and at most 0.20 eV), and the change in the work of separation by 0.05 eV on average (5% of the mean size, and at most 0.39 eV). Harder searches on other potentials found a form over 0.05 eV lower, in the bulk or at the boundary, in none of 40 random cases, and on the faces in 1 of 40.", "lab_check": "This sort missed its lab check, of segregation energies in metals. Differences between guests' enthalpies in one metal were off by 0.43 eV, or 139% of their measured size. The median of three of our higher-energy boundaries stood for a polycrystal. Ours is the lowest site's energy at 0 K, while a measurement is made hot, and averages over many sites.", "clean_boundary": {"method": "r²SCAN", "crystal": "bcc", "sigma": 7, "disorientation_deg": 38.21, "energy_J_m2": 1.988, "excess_volume_A": 0.24, "work_of_separation_J_m2": 4.53, "roomiest_hole_radius_A": 2.08, "roomiest_hole_radius_in_the_bulk_A": 1.76, "repeat_in_coincidence_cells": 1, "found_by": "A search of 2,444 trials on interatomic potentials, ranked by the learned PET-MAD, varied the grains' slide, the boundary's number of atoms and its repeat, at the crystal's composition. r²SCAN relaxed the lowest candidates, and this is the lowest of those that ended soundly, or the simplest that ties with it."}, "in_the_perfect_crystal": [{"form": "in place of Mo", "r²SCAN": {"site_without_the_guest": {"neighbours": "14 Mo at a mean 2.91 Å", "Voronoi_volume_A3": 15.6}, "guest_to_neighbours_A": {"Mo": [2.74, 2.74, 2.74, 2.74, 2.74, 2.74, 2.74, 2.74, 3.14, 3.14, 3.14, 3.14, 3.14, 3.14]}, "guest_Voronoi_volume_A3": 15.8, "largest_move_of_the_host_A": 0.01, "guest_Bader_charge_e": 1.2}}], "at_the_boundary": [{"form": "in place of Mo, 0.9 Å from the plane (the roomiest site)", "such_places_per_nm2": 5.38, "r²SCAN": {"site_without_the_guest": {"neighbours": "12 Mo at a mean 2.96 Å", "Voronoi_volume_A3": 18.0}, "guest_to_neighbours_A": {"Mo": [2.74, 2.75, 2.79, 2.81, 2.84, 2.96, 2.98, 3.07, 3.2, 3.2, 3.33, 3.35, 3.36]}, "guest_Voronoi_volume_A3": 18.6, "largest_move_of_the_host_A": 0.11, "guest_Bader_charge_e": 1.22, "segregation_energy_eV": 0.01}}, {"form": "in place of Mo, 3.6 Å from the plane", "such_places_per_nm2": 5.38, "r²SCAN": {"site_without_the_guest": {"neighbours": "14 Mo at a mean 2.92 Å", "Voronoi_volume_A3": 15.8}, "guest_to_neighbours_A": {"Mo": [2.66, 2.68, 2.74, 2.75, 2.76, 2.77, 2.77, 2.91, 3.08, 3.09, 3.14, 3.15, 3.17, 3.23]}, "guest_Voronoi_volume_A3": 15.9, "largest_move_of_the_host_A": 0.03, "guest_Bader_charge_e": 1.2, "segregation_energy_eV": 0.11}}, {"form": "in place of Mo, 2.9 Å from the plane", "such_places_per_nm2": 5.38, "r²SCAN": {"site_without_the_guest": {"neighbours": "13 Mo at a mean 2.88 Å", "Voronoi_volume_A3": 15.5}, "guest_to_neighbours_A": {"Mo": [2.59, 2.68, 2.69, 2.74, 2.74, 2.75, 2.81, 2.91, 3.03, 3.09, 3.1, 3.14, 3.2]}, "guest_Voronoi_volume_A3": 15.7, "largest_move_of_the_host_A": 0.03, "guest_Bader_charge_e": 1.18, "segregation_energy_eV": 0.13}}, {"form": "in place of Mo, 2.3 Å from the plane", "such_places_per_nm2": 5.38, "r²SCAN": {"site_without_the_guest": {"neighbours": "12 Mo at a mean 2.91 Å", "Voronoi_volume_A3": 17.1}, "guest_to_neighbours_A": {"Mo": [2.67, 2.7, 2.75, 2.75, 2.77, 2.86, 2.88, 3.02, 3.11, 3.16, 3.25, 3.27]}, "guest_Voronoi_volume_A3": 17.4, "largest_move_of_the_host_A": 0.06, "guest_Bader_charge_e": 1.19, "segregation_energy_eV": 0.13}}, {"form": "in place of Mo, 3.3 Å from the plane", "such_places_per_nm2": 5.38, "r²SCAN": {"site_without_the_guest": {"neighbours": "14 Mo at a mean 2.90 Å", "Voronoi_volume_A3": 15.6}, "guest_to_neighbours_A": {"Mo": [2.69, 2.73, 2.73, 2.74, 2.74, 2.74, 2.78, 2.78, 3.09, 3.11, 3.12, 3.13, 3.14, 3.18]}, "guest_Voronoi_volume_A3": 15.7, "largest_move_of_the_host_A": 0.03, "guest_Bader_charge_e": 1.2, "segregation_energy_eV": 0.13}}, {"form": "in place of Mo, 2.0 Å from the plane", "such_places_per_nm2": 5.38, "r²SCAN": {"site_without_the_guest": {"neighbours": "13 Mo at a mean 2.88 Å", "Voronoi_volume_A3": 15.7}, "guest_to_neighbours_A": {"Mo": [2.65, 2.69, 2.72, 2.73, 2.75, 2.76, 2.8, 2.83, 3.04, 3.08, 3.11, 3.15, 3.22]}, "guest_Voronoi_volume_A3": 15.9, "largest_move_of_the_host_A": 0.05, "guest_Bader_charge_e": 1.17, "segregation_energy_eV": 0.18}}, {"form": "in place of Mo, 0.5 Å from the plane (the tightest site)", "such_places_per_nm2": 5.38, "r²SCAN": {"site_without_the_guest": {"neighbours": "11 Mo at a mean 2.80 Å", "Voronoi_volume_A3": 15.5}, "guest_to_neighbours_A": {"Mo": [2.5, 2.59, 2.68, 2.74, 2.74, 2.74, 2.78, 2.91, 3.04, 3.06, 3.07]}, "guest_Voronoi_volume_A3": 15.6, "largest_move_of_the_host_A": 0.03, "guest_Bader_charge_e": 1.08, "segregation_energy_eV": 0.21}}], "lowest_form": {"segregation_energy_eV": {"r²SCAN": 0.01, "PBEsol": 0.04, "RPBE": 0.0}, "agreement": "In r²SCAN, PBEsol and RPBE the value is within 0.05 eV of zero."}, "cohesion": {"method": "The cell is parted at the weakest cut that was found for the clean boundary (others may be as weak) by 13 Å of vacuum, with a dipole correction, and relaxed. The change in the work of separation is the guest's energy on the faces less that in its lowest form at the boundary (Rice and Wang's measure), so a positive one strengthens it and a negative one embrittles it. This is ideal brittle parting, with no plasticity, and it matters only as far as the guest gathers there. r²SCAN relaxed 3 of the potential's forms on the faces.", "lab_check": "This sort passed its lab check, of the sign of a guest's effect on cohesion in metals. Most of those measurements are loose, and the size of the change is unchecked.", "with_the_guest_in_its_lowest_form_on_or_just_under_either_face": {"form": "in place of Mo, 0.6 Å beneath the outermost plane of a face, though open to the vacuum", "r²SCAN": {"site_without_the_guest": {"neighbours": "10 Mo at a mean 2.85 Å"}, "guest_to_neighbours_A": {"Mo": [2.7, 2.71, 2.73, 2.76, 2.78, 2.78, 3.08, 3.08, 3.11, 3.16]}, "largest_move_of_the_host_A": 0.05, "guest_Bader_charge_e": 1.09, "change_in_work_function_eV": -0.01, "segregation_energy_eV": -0.05}, "change_in_work_of_separation_eV_per_guest": {"r²SCAN": -0.06, "PBEsol": -0.09, "RPBE": -0.04}, "at_this_coverage": {"r²SCAN": {"J_m2": -0.01, "percent_of_the_clean_work": -0.2}}, "agreement": "In r²SCAN and PBEsol it lowers the work of separation of the boundary. In RPBE the value is within 0.05 eV of zero. They span 0.05 eV, or 56% of the largest."}, "with_the_guest_left_where_that_cut_finds_it": "the same form"}, "structure": {"about": "The lowest form at the boundary, relaxed in r²SCAN, in Å, from the guest outwards. The boundary is normal to z.", "cell": [[7.276, 6.806, 0.0], [-6.367, 6.806, 0.0], [0.0, 0.0, 25.746]], "atoms": "Ti 0.00 0.00 0.00; Mo -0.96 2.55 -0.28; Mo -2.75 -0.03 0.06; Mo 2.79 -0.04 0.08; Mo 0.90 -2.38 1.20; Mo 0.92 -2.14 -1.62; Mo 0.90 1.93 2.06; Mo -0.93 -0.45 2.80; Mo 1.76 2.49 -0.28; Mo -1.82 -2.34 1.19; Mo -1.80 -2.10 -1.61; Mo -0.93 -0.16 -3.20; Mo 1.79 -0.45 2.79; Mo -1.82 1.93 2.06; Mo 0.85 2.25 -2.60; Mo 1.79 -0.16 -3.19; Mo -1.87 2.24 -2.60; Mo -0.05 -4.34 -0.30; Mo -3.68 2.48 -0.29; Mo 3.62 -2.36 1.21; Mo 3.65 -2.10 -1.60; Mo 3.63 1.93 2.06; Mo 0.00 4.45 1.22; Mo -3.65 -0.45 2.80; Mo 0.00 -2.89 3.70; Mo 0.00 1.47 4.54; Mo -3.66 -0.16 -3.20; Mo -0.02 -2.54 -4.16; Mo 3.58 2.25 -2.61; Mo 0.01 4.71 -1.60; Mo -2.77 -4.31 -0.29; Mo -4.54 -2.10 -1.60; Mo -4.55 -2.36 1.21; Mo -0.03 1.81 -5.01; Mo -0.98 -4.55 -2.62; Mo 4.53 -0.45 2.80; Mo -4.56 1.94 2.06; Mo -0.92 -4.87 2.06; Mo -5.42 -0.05 0.09; Mo -2.73 -2.89 3.69; Mo 2.73 -2.89 3.70; Mo 5.46 -0.04 0.08; Mo -0.91 3.92 3.70; Mo -2.73 1.47 4.53; Mo 2.73 1.47 4.54; Mo 0.90 -0.95 5.35; Mo 1.76 -4.54 -2.61; Mo 4.52 -0.15 -3.20; Mo 2.71 -2.54 -4.15; Mo -2.76 -2.54 -4.15; Mo 1.82 3.91 3.70; Mo -1.83 -0.95 5.35; Mo 0.88 -0.60 -5.80; Mo 2.70 1.81 -5.01; Mo -2.76 1.81 -5.01; Mo -0.93 4.27 -4.15; Mo -1.85 -0.60 -5.80; Mo 1.79 4.27 -4.15; Mo 3.63 -0.95 5.35; Mo 3.60 -0.60 -5.80; Mo -6.38 -0.45 2.80; Mo 0.91 -5.33 4.53; Mo -4.56 -0.95 5.35; Mo 0.88 -5.00 -5.01; Mo -0.92 -3.39 6.21; Mo -6.39 -0.14 -3.19; Mo 0.90 3.41 6.21; Mo -0.91 0.98 7.08; Mo -1.82 -5.34 4.53; Mo 1.81 -3.40 6.21; Mo -1.85 -5.00 -5.01; Mo -1.83 3.41 6.21; Mo 1.82 0.98 7.08; Mo -0.95 -3.03 -6.66; Mo -4.58 -0.60 -5.80; Mo 1.78 -3.03 -6.67; Mo -0.94 1.34 -7.52; Mo 0.87 3.78 -6.66; Mo 1.79 1.34 -7.52; Mo -1.85 3.78 -6.66; Mo -0.01 5.85 5.35; Mo -3.64 -3.40 6.21; Mo -0.01 -1.43 7.86; Mo -3.64 0.98 7.08; Mo -3.67 -3.03 -6.66; Mo -0.04 -1.08 -8.34; Mo 2.72 -1.43 7.86; Mo -2.74 -1.43 7.86; Mo 4.54 0.98 7.08; Mo -3.67 1.34 -7.52; Mo -0.04 6.20 -5.80; Mo 2.69 -1.08 -8.34; Mo -2.77 -1.08 -8.34; Mo 4.51 1.34 -7.52; Mo 0.00 -5.83 7.08; Mo -0.02 2.90 8.72; Mo -0.03 -5.47 -7.52; Mo -0.92 5.37 7.86; Mo 2.71 2.90 8.72; Mo -2.75 2.90 8.72; Mo 0.89 -3.91 8.72; Mo -5.47 -1.43 7.86; Mo -1.84 -3.91 8.72; Mo -0.04 3.29 -9.17; Mo 0.88 0.52 9.69; Mo 0.87 -3.52 -9.18; Mo -1.85 0.52 9.69; Mo -1.86 -3.52 -9.17; Mo 5.42 -1.08 -8.34; Mo -5.50 -1.08 -8.34; Mo 2.68 3.29 -9.17; Mo -2.77 3.29 -9.18; Mo 0.88 0.86 -10.08; Mo -1.84 0.86 -10.08; Mo 3.61 0.52 9.69; Mo -0.89 -1.90 10.25; Mo 1.84 -1.90 10.25; Mo -4.57 0.52 9.69; Mo 3.61 0.86 -10.08; Mo -0.95 -1.53 -10.82; Mo -3.62 -1.90 10.25; Mo 1.78 -1.53 -10.82; Mo -4.57 0.86 -10.08; Mo 4.57 -1.90 10.25; Mo 0.93 4.91 10.25; Mo -3.67 -1.53 -10.82; Mo -0.94 -6.29 9.69; Mo -0.97 2.49 11.29; Mo 1.76 2.49 11.29; Mo -0.94 -5.95 -10.08; Mo 4.51 -1.53 -10.82; Mo -0.94 2.78 -11.67; Mo 0.87 5.28 -10.82; Mo -0.06 -4.32 11.29; Mo 1.79 2.78 -11.67; Mo -3.70 2.49 11.29; Mo -0.03 -4.02 -11.67; Mo 4.49 2.49 11.29; Mo -3.67 2.78 -11.67; Mo -2.76 -4.02 -11.67; Mo 0.91 -2.05 12.57; Mo -0.07 0.46 -12.77; Mo -1.82 -2.05 12.57; Mo 2.66 0.46 -12.77; Mo -2.80 0.46 -12.77; Mo 3.64 -2.05 12.57; Mo 0.00 4.75 12.57; Mo -4.55 -2.05 12.57; Mo 5.39 0.46 -12.77; Mo -5.53 0.46 -12.77"}, "run_times": ["relaxations with the learned potential PET-MAD, which propose the guest's sites, 3 runs (128 to 150 atoms): 99 to 181 s each on 16 vCPUs (AMD EPYC, Intel Xeon).", "r²SCAN relaxation, 13 runs (128 to 150 atoms): 177 to 1,665 s each on 8 vCPUs (AMD EPYC, Intel Xeon).", "r²SCAN single point, with a search for lower electronic states, in the DFT code, 10 runs (128 to 150 atoms): 340 to 2,965 s each on 16 vCPUs (AMD EPYC, Intel Xeon).", "r²SCAN single point, with a search for lower electronic states, in the DFT code, 3 runs (128 to 150 atoms): 35 to 58 s each on one H200.", "PBEsol stresses of the perfect crystal, for its lattice, in the DFT code (1 atoms): 5 s on 16 vCPUs (AMD EPYC).", "PBEsol single point, with a search for lower electronic states, in the DFT code, 2 runs (128 atoms): 21 to 29 s each on one H200.", "RPBE stresses of the perfect crystal, for its lattice, in the DFT code (1 atoms): 4 s on 16 vCPUs (AMD EPYC).", "RPBE single point, with a search for lower electronic states, in the DFT code (128 atoms): 19 s on one H200.", "RPBE single point, with a search for lower electronic states, in the DFT code (128 atoms): 17 s on one H100.", "PBEsol single point, with a search for lower electronic states, in the DFT code, 4 runs (150 atoms): 384 to 1,381 s each on 16 vCPUs (AMD EPYC, Intel Xeon).", "RPBE single point, with a search for lower electronic states, in the DFT code, 4 runs (150 atoms): 466 to 1,113 s each on 16 vCPUs (AMD EPYC, Intel Xeon).", "r²SCAN relaxation (150 atoms): 15 s on one H200.", "r²SCAN relaxation, 4 runs (150 atoms): 343 to 777 s each on 16 vCPUs (AMD EPYC, Intel Xeon)."]}